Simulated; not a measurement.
{"formula": "Ba4Rh3ZrO12", "space_group": "R-3m", "property": "orbital make-up of the electronic states", "method": {"name": "r²SCAN, with Löwdin's projections of the states", "program": "our DFT code", "known_error": "In our tests on 61 crystals, our DFT code and VASP agreed within 0.05 eV on a centre and 1 point on a share nine times in ten, but another choice of orbitals often changes a share by 10 to 60% of itself, and typically moves a centre by 0.1 eV, or by 0.3 for an early metal's d and 0.7 for a metal's p."}, "notes": ["Our DFT code projects the states on free atoms' orbitals, made orthogonal by Löwdin's method, and our own script averages over energy, so counts and shares are approximate.", "A shell's centre is the mean energy of the middle 80% of its filled states, over all its element's atoms, and its marks are the means around their 10% and 90% points. Its count includes its share of the bonds, so a formally empty shell has one too.", "What a shell has below the lowest energy that is counted, as in the 2s bands of N, O and F, is left out, so its count can be short.", "Energies are from the Fermi level, and states are counted down to −12 eV, or −17 for Ba 5p. A shell may have gaps between its marks, so its centre is a mean and needn't be a level. Weight in a distant band can pull a mark far out, and the centre too.", "Densities of states are of both spins, and are converged to about 5%, except beside narrow peaks and in dips. Those at the Fermi level are averaged over about 0.1 eV, so beside a steep edge they take in its tail.", "The rest of the states lies in shells that aren't named, such as most elements' outer s, or in no orbital, as between the atoms. Most metals' empty p shells aren't projected on, so their neighbours' counts and shares take in part of that weight.", "The empty d shell of Ba is projected on for the shares, and not for the counts.", "The d shell of Ba is wide enough to take in part of the neighbours' states, so its weight at the Fermi level can be too high.", "These states are calculated without spin–orbit coupling, which would split Ba 5p.", "The remaining notes are on the crystal's structure and ground state.", "Without a U, r²SCAN can turn an insulating oxide or halide with moments into a metal.", "r²SCAN can give a metal moments that are too large, or that the real one lacks, and can choose the wrong order."], "caution": "The crystal's structure or ground state is in some doubt; see the notes after the results.", "structure": {"cell": {"a": 5.806, "c": 28.685}, "sites": [["Ba", "6c", 0, 0, 0.2134], ["Ba", "6c", 0, 0, 0.3711], ["Rh", "3a", 0, 0, 0], ["Rh", "6c", 0, 0, 0.0869], ["Zr", "3b", 0, 0, 0.5], ["O", "18h", 0.1569, 0.8431, 0.9569], ["O", "18h", 0.1635, 0.8365, 0.1255]], "relaxed_in": "r²SCAN", "starting_structure": "a guess, made by putting other elements into another crystal's structure, and relaxing or resizing it with learned potentials"}, "values": {"filled_shells": {"Ba 5p": {"electrons_per_atom": 5.9, "centre_eV": -11.59, "lower_mark_eV": -11.9, "upper_mark_eV": -10.5}, "Rh 4d": {"electrons_per_atom": 7.0, "centre_eV": -3.74, "lower_mark_eV": -6.3, "upper_mark_eV": -0.4}, "Zr 4d": {"electrons_per_atom": 1.9, "centre_eV": -3.95, "lower_mark_eV": -6.4, "upper_mark_eV": -1.7}, "O 2p": {"electrons_per_atom": 5.0, "centre_eV": -3.22, "lower_mark_eV": -5.7, "upper_mark_eV": -1.1}}, "states_at_the_fermi_level_per_eV_per_atom": 0.34, "mean_states_per_eV_per_atom_in_ranges_from_the_fermi_level": {"−1.5 to 0 eV": 0.51, "−0.3 to 0 eV": 0.54, "0 to 0.3 eV": 0.2, "0 to 1.5 eV": 0.1}, "shares_at_the_fermi_level_percent": {"O 2p": 49, "Rh 4d": 46, "Ba 5d": 3, "the rest": 2}, "states_at_the_fermi_level_per_eV_per_atom_of_its_element": {"Ba 5d": 0.045, "Rh 4d": 1.06, "Zr 4d": 0.015, "O 2p": 0.28}}, "ground_state": {"method": "r²SCAN", "program": "our DFT code", "energy_above_hull_meV_per_atom": 0, "magnetic_order": "antiferromagnetic"}, "notes_on_the_results": {"notes": ["Within 1.5 eV of the Fermi level the density of states, per eV and atom and averaged over about 0.1 eV, is highest (0.69) at −0.25 eV. Within 1.5 eV of the Fermi level it is lowest (0.000) at +1.35 eV.", "The remaining notes are on the crystal's structure and ground state.", "The ground state's Fermi level lies about 0.4 eV below a gap of about 1.8 eV, with 6 holes between them for every 40 atoms.", "The ground state leaves out spin–orbit coupling, which is strong on Rh, and can change or remove the moments, and with them the order and any gap."]}, "run_times": {"this_property": ["Our DFT code, r²SCAN single point with density of states, 2 runs (40 atoms, 7×7×7 k-mesh, 13×13×13 k-mesh for the density of states, spin-polarised): 9.6 to 10 min each on 16 vCPUs (AMD EPYC).", "Of these, the runs added for the analysis of the shells (methods run: r²SCAN) used 2.6 vCPU-hours.", "Of these, the runs added for the analysis of the Fermi level (methods run: r²SCAN) used 2.7 vCPU-hours.", "A calculation may also rest on runs that weren't added for it."]}}